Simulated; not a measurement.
{"formula": "Cs2LiEuI6", "space_group": "Fm-3m", "property": "orbital make-up of the electronic states", "method": {"name": "r²SCAN+rVV10, with Löwdin's projections of the states", "program": "our DFT code", "known_error": "In our tests on 61 crystals, our DFT code and VASP agreed within 0.05 eV on a centre and 1 point on a share nine times in ten, but another choice of orbitals often changes a share by 10 to 60% of itself, and typically moves a centre by 0.1 eV, or by 0.3 for an early metal's d and 0.7 for a metal's p."}, "notes": ["Our DFT code projects the states on free atoms' orbitals, made orthogonal by Löwdin's method, and our own script averages over energy, so counts and shares are approximate.", "A shell's centre is the mean energy of the middle 80% of its filled states, over all its element's atoms, and its marks are the means around their 10% and 90% points. Its count includes its share of the bonds, so a formally empty shell has one too.", "Energies are from the Fermi level, and states are counted down to −12 eV, or −17 for Cs 5p, Eu 5d and I 5p. A shell may have gaps between its marks, so its centre is a mean and needn't be a level. Weight in a distant band can pull a mark far out, and the centre too.", "Densities of states are of both spins, and are converged to about 5%, except beside narrow peaks and in dips. Those at the Fermi level are averaged over about 0.1 eV, so beside a steep edge they take in its tail.", "The empty d shell of Cs isn't projected on, though those of Ca, Sr and Ba are. So the other atoms' figures take in part of that weight, and can read up to about a fifth higher than they would beside one of those three.", "The rest of the states lies in shells that aren't named, such as most elements' outer s, or in no orbital, as between the atoms. Most metals' empty p shells aren't projected on, so their neighbours' counts and shares take in part of that weight.", "The d shell of Eu is wide enough to take in part of the neighbours' states, so its weight in the filled states and at the Fermi level can be too high.", "These states are calculated without spin–orbit coupling, which would split Cs 5p, Eu 4f and I 5p.", "The remaining notes are on the crystal's structure and ground state.", "r²SCAN can make the volume of a compound of divalent Eu 5% too small."], "caution": "The crystal's structure or ground state is in some doubt; see the notes after the results.", "values": {"filled_shells": {"Cs 5p": {"electrons_per_atom": 6.0, "centre_eV": -7.49, "lower_mark_eV": -7.5, "upper_mark_eV": -7.4}, "Eu 5d": {"electrons_per_atom": 1.8, "centre_eV": null, "lower_mark_eV": null, "upper_mark_eV": -1.0}, "Eu 4f": {"electrons_per_atom": 6.5, "centre_eV": -0.87, "lower_mark_eV": -1.3, "upper_mark_eV": -0.4}, "I 5p": {"electrons_per_atom": 5.5, "centre_eV": -1.25, "lower_mark_eV": -2.4, "upper_mark_eV": -0.3}}, "states_at_the_fermi_level_per_eV_per_atom": 0.66, "mean_states_per_eV_per_atom_in_ranges_from_the_fermi_level": {"−1.5 to 0 eV": 1.85, "−0.3 to 0 eV": 1.15, "0 to 0.3 eV": 0.33, "0 to 1.5 eV": 0.067}, "shares_at_the_fermi_level_percent": {"I 5p": 70, "Eu 4f": 28, "the rest": 1}, "states_at_the_fermi_level_per_eV_per_atom_of_its_element": {"Eu 5d": 0.015, "Eu 4f": 1.87, "I 5p": 0.77}}, "structure": {"cell": {"a": 11.958}, "sites": [["Cs", "8c", 0.25, 0.25, 0.25], ["Li", "4a", 0, 0, 0], ["Eu", "4b", 0.5, 0.5, 0.5], ["I", "24e", 0.243, 0, 0]], "relaxed_in": "r²SCAN+rVV10", "starting_structure": "a guess, made by putting other elements into another crystal's structure, and relaxing or resizing it with learned potentials"}, "ground_state": {"method": "r²SCAN+rVV10", "program": "our DFT code", "energy_above_hull_meV_per_atom": 13, "magnetic_order": "ferromagnetic"}, "notes_on_the_results": {"notes": ["Part of Eu 5d lies far down, among the s bands, which pull its lower mark down to −11.4 eV, and can pull its centre too, which comes out at −3.08 eV, so neither is given as a value.", "Within 1.5 eV of the Fermi level the density of states, per eV and atom and averaged over about 0.1 eV, is highest (2.93) at −1.25 eV. It stays above half of that from −1.43 to −0.28 eV. Within 1.5 eV of the Fermi level it is lowest (0.000) at the upper end of that range.", "The remaining notes are on the crystal's structure and ground state.", "A distortion to a lower symmetry strains the crystal by up to 1.5%, which is averaged out in the structure that is given.", "r²SCAN puts europium's filled 4f states too high, which often closes a gap, and then makes its magnetic order unreliable. In that functional the crystal's electrons nearly fill whole bands, so the real one may well be a semiconductor.", "r²SCAN+rVV10 can choose the wrong magnetic order in a metal."]}, "run_times": {"this_property": ["Our DFT code, r²SCAN+rVV10 single point with density of states (10 atoms, 5×5×5 k-mesh, 10×10×10 k-mesh for the density of states, spin-polarised): 1.9 min on 16 vCPUs (Intel Xeon)."]}}